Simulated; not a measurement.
{"formula": "Ce5Cm3N8", "space_group": "R-3m", "property": "Bader charges", "method": {"name": "r²SCAN, with Bader's analysis of the density", "program": "our DFT code", "known_error": "In our tests on over 100 crystals, our DFT code's and VASP's mean charges of an element differed by 0.01 e in the median, and by about 0.3 e at most, in perchlorates, where our DFT code's match a calculation with all the electrons."}, "notes": ["A Bader charge is not an oxidation state: in a salt it's usually smaller, and in an alloy it also counts how the atoms share the space.", "Our own script averages the atoms' charges, and gives any maximum of the density on a bond between two like atoms of a non-metal or metalloid to those atoms.", "Electrons between the atoms, as in an electride, count as an atom's unless the density has a maximum there.", "The values leave out spin–orbit coupling.", "The remaining notes are on the crystal's structure and ground state.", "Nearly all the compounds of Cm from which the hull is built are copies of like elements' compounds, so a missing competing phase is likelier than usual.", "r²SCAN leaves the 4f electron of trivalent Ce at the Fermi level, which can make an insulator a metal. A partly filled 4f shell has several states in r²SCAN, and a calculation can end in one that is up to 0.1 eV per atom above the lowest.", "r²SCAN can give a metal moments that are too large, or that the real one lacks, and can choose the wrong order."], "caution": "The crystal's structure or ground state is in some doubt; see the notes after the results.", "values": {"mean_charges_e": {"Ce": 1.79, "Cm": 1.69, "N": -1.76}, "mean_basin_volumes_Å3": {"Ce": 17.8, "Cm": 18.2, "N": 14.5}}, "structure": {"cell": {"a": 7.158, "c": 17.56}, "sites": [["Ce", "3a", 0, 0, 0], ["Ce", "3b", 0, 0, 0.5], ["Ce", "9d", 0.5, 0, 0.5], ["Cm", "9e", 0.5, 0, 0], ["N", "6c", 0, 0, 0.2485], ["N", "18h", 0.1661, 0.8339, 0.0837]], "relaxed_in": "r²SCAN", "starting_structure": "a guess, made by putting other elements into another crystal's structure, with its cell estimated from like compounds, by learned potentials and a fit to DFT's volumes"}, "ground_state": {"method": "r²SCAN", "program": "our DFT code", "energy_above_hull_meV_per_atom": 5, "magnetic_order": "antiferromagnetic", "kind_of_order_is_decided_in_this_method": false}, "notes_on_the_results": {"notes": ["The remaining notes are on the crystal's structure and ground state.", "The magnetic order is undecided, since the lowest states are too close to rank with confidence."]}, "run_times": {"this_property": ["Our DFT code, r²SCAN single point with Bader charges (32 atoms, 196 k-points, spin-polarised): 4.6 min on 16 vCPUs (Intel Xeon)."]}}